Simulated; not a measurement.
{"reaction": "RuF5 + SiHCl3 → Ru(SiCl3)F4 + HF", "what": "Silylation in the gas: the SiCl3 of SiHCl3 takes the place of F on Ru, and that leaves with its H.", "about": "One reaction of two uncharged molecules in the gas. The first is a precursor for atomic layer or chemical vapour deposition, a fragment of one or the product of its earlier exchanges, and the other a co-reactant, etchant, by-product or radical that it may meet. Such reactions run where doses overlap, and are only analogues of those on a surface. The reaction was listed by rule, so the same pair may react faster in another way, and its molecules may never have been made. Each is taken as a monomer, though some, such as BH3 and many of Al's, dimerise. Formulas show which atoms are joined, and no multiple bonds.", "method": {"program": "PySCF 2.15.1, in Gaussian basis sets with density fitting. Elements beyond Kr have scalar-relativistic core potentials, and lighter ones no relativity.", "search": "The learned potential OrbMol-v2 searched each molecule's shapes, conformers and spins. It sought the path from random guesses with the bonds half made, and by drawing the free molecules together, and followed each saddle down on both sides. Isomers of one complex are taken to interconvert freely.", "structures": "The lowest few forms of each molecule and the lowest path's saddles were relaxed in ωB97X-D3(BJ), in def2-TZVP with def2-SVP on C and H. So were that path's intermediates, and the reactants' complex and the deepest one where the potential binds them by over 34 kJ/mol, in one whole spin. That functional also gave the harmonic vibrations (by finite differences), the dipoles, the Mayer bond orders and the Hirshfeld charges, whose free atoms are spherical, spin-restricted Hartree–Fock ones.", "energies": "Single points on those structures in def2-TZVPD, with no counterpoise correction. ωB97M-V is the main method, and each molecule has the spin that is lowest in it. Open shells are unrestricted, and so is a singlet saddle, pair's complex or molecule with a partly filled d shell, where ωB97X-D3(BJ) finds that lower. Those states were tested for stability only in that functional, from which the others start. The d⁰ molecules of Cr, Ru and Os were tested too, unless a doubt says otherwise, but are taken as open shells only where all four functionals prefer that by 8 kJ/mol or more, since exact exchange favours it. Other singlet molecules are restricted and untested. r²SCAN has no exact exchange, and usually puts barriers too low. Spin–orbit coupling is left out, but for the levels of free O, OH and halogen atoms, which are from separate first-order PBE0 runs in our DFT code.", "CCSD(T)": "On restricted Hartree–Fock orbitals with a frozen core, in def2-TZVPP, plus MP2's change on going to def2-QZVPP. It isn't extrapolated to a complete basis. Transition metals' outer s and p shells, and the d shells of Ga to Br and In to I, are correlated in these valence bases with no counterpoise correction, which overbinds their saddles and complexes (by up to 26 kJ/mol, or 39%, in a few tests in MP2).", "thermal_terms": "Ideal gases at 1 bar, of rigid rotors with unscaled harmonic vibrations, each in one conformer. The entropy of modes under about 100 cm⁻¹ is damped by Grimme's formula. All the methods share these terms.", "rates": "Transition-state theory from the free reactants over each saddle, with Eckart's tunnelling. That is in series with their meeting, as hard spheres 5 Å across, and with the products' parting, by detailed balance with such a meeting (or for a single product, with its falling apart at kT/h). They're forward rates, in the limit of high pressure, with any complex in a steady state. An error of 10 kJ/mol changes one eightfold at 300 °C. The shared entropies' error can be tenfold too, and isn't in the spread."}, "known_errors": ["Against measurements on small molecules, ωB97M-V missed three of our five marks. Its reaction enthalpies are off by 7 kJ/mol on average (8%) in 27 cases with no transition metal, which passed, and by 20 (24%) in 14 with one, which missed. Its 16 rates of abstraction are off threefold on average, which passed. Its 12 other rates are off twentyfold, and their changes between like cases by 106%, which missed. The worst are its only two of transition metals: Ti(NMe2)4 with NH3 is ten million times too slow, for no known reason, and Fe(CO)4 with H2, which changes spin, 20,000 times too fast. Its 20 activation energies are off by 7 kJ/mol (42%), which missed. In that order CCSD(T), which lacks that Ti case, is off by 6%, 16%, elevenfold, eightfold and 21%. Four more cases have no calculated rate. Nearly all the rates are of silanes and germanes, and none is of Mo, W, Ru, Rh or Ir, nor of an exchange between centres, a silylation, an addition to an oxo or a transfer of O.", "In 47 random cases with a rate, most of them small, a separate search from other random starts gave one over ten times higher in 1 (2%), by 300,000 times, and over ten times lower in 2.", "DFT refines only the potential's lowest saddle for a stage, unless that fails. "], "molecules": {"RuF5": {"spin": "quartet", "reacting_bonds": ["Ru–F 1.83 Å, order 0.89"], "charges_e": ["Ru +1.02"], "dipole_D": 0.68, "symmetry_number": 4}, "SiHCl3": {"spin": "singlet", "reacting_bonds": ["H–Si 1.47 Å, order 0.94"], "dipole_D": 0.83, "symmetry_number": 3}, "Ru(SiCl3)F4": {"spin": "quartet", "reacting_bonds": ["Ru–Si 2.44 Å, order 0.81"], "charges_e": ["Ru +0.74"], "dipole_D": 2.36, "symmetry_number": 4}, "HF": {"spin": "singlet", "reacting_bonds": ["H–F 0.93 Å, order 0.97"], "dipole_D": 1.9, "symmetry_number": 1}}, "reaction_enthalpy_at_298_K_kJ_mol": {"ωB97M-V": -161.3, "PW6B95-D3(BJ)": -154.3, "PBE0-D3(BJ)": -150.1, "r²SCAN-D4": -117.1, "CCSD(T)": -166.4, "range": "49.3 kJ/mol, 33% of their mean size", "signs": "agree"}, "of_which_zero_point_kJ_mol": -2.6, "reaction_entropy_at_298_K_J_mol_K": -19.0, "ωB97M-V_reaction_free_energy_at_1_bar_kJ_mol": {"100 °C": -153.3, "200 °C": -150.3, "300 °C": -147.2, "400 °C": -144.2}, "paths": [{"whole_spin": "quartet", "tries": 240, "path": "The lowest found. A lower one may exist.", "another_search": "Those tries were in two searches, of which the other found no path.", "stages": [{"saddle_between": "the reactants' complex and the products' complex, by descents in DFT", "imaginary_mode_cm-1": "1365i", "enthalpy_over_the_free_reactants_at_298_K_kJ_mol": {"ωB97M-V": 71.8, "PW6B95-D3(BJ)": 66.1, "PBE0-D3(BJ)": 57.2, "r²SCAN-D4": 49.9, "range": "21.9 kJ/mol, 36% of their mean size", "signs": "agree"}, "of_which_zero_point_kJ_mol": -4.7, "entropy_at_298_K_J_mol_K": -166.6, "parting": ["Ru–F 1.99 Å, order 0.54", "H–Si 1.80 Å, order 0.30"], "forming": ["Ru–Si 2.72 Å, order 0.54", "H–F 1.28 Å, order 0.31"], "other_bonds_between_the_two": ["Ru–H 1.80 Å, order 0.25"], "charge_on_the_first_reactants_atoms_e": -0.21, "spin_on_them": 2.99, "structure_Å": "Ru 0.00 0.00 0.00; F 1.04 0.82 -1.24; F -1.52 -0.65 1.10; F 0.06 1.48 1.08; F 1.29 -0.89 0.97; F -0.28 -1.43 -1.11; Cl -1.72 0.54 -3.16; Si -2.05 1.22 -1.30; H -1.79 0.13 0.11; Cl -1.53 3.14 -1.10; Cl -3.97 0.92 -0.75"}], "lowest_complexes_found": [{"what": "the reactants' complex", "enthalpy_over_the_free_reactants_at_298_K_kJ_mol": {"ωB97M-V": -75.8, "PW6B95-D3(BJ)": -74.4, "PBE0-D3(BJ)": -71.6, "r²SCAN-D4": -79.0, "range": "7.4 kJ/mol, 10% of their mean size", "signs": "agree"}, "entropy_at_298_K_J_mol_K": -161.0, "parting": ["Ru–F 1.85 Å, order 0.80", "H–Si 1.46 Å, order 0.95"], "forming": ["Ru–Si 3.59 Å, order 0.00", "H–F 2.63 Å, order 0.00"], "other_bonds_between_the_two": ["Ru–Cl 2.50 Å, order 0.52"], "charge_on_the_first_reactants_atoms_e": -0.23, "spin_on_them": 3.0}]}], "rates": {"°C": [100, 200, 300, 400], "log10_rate_constant_cm3_per_molecule_and_s": {"ωB97M-V": [-24.6, -22.7, -21.3, -20.3], "PW6B95-D3(BJ)": [-23.9, -22.1, -20.8, -19.9], "PBE0-D3(BJ)": [-22.6, -21.1, -20.0, -19.2], "r²SCAN-D4": [-21.6, -20.3, -19.3, -18.6], "range": [3.0, 2.4, 2.0, 1.7]}, "ωB97M-V_log10_chance_per_collision": [-15.0, -13.1, -11.8, -10.8], "ωB97M-V_limited_at_300_°C_by": "a saddle", "ωB97M-V_tunnelling_factor_at_the_highest_saddle": [4.2, 2.2, 1.7, 1.5]}, "doubts": ["Some of these results are doubtful; see the notes after them."], "notes_on_the_results": {"doubts": ["In ωB97X-D3(BJ) Ru(SiCl3)F4 has a quartet form at least 139 kJ/mol lower, in which a new Si–F bond has formed and a ligand has left the Ru, so it may not last.", "Only one of the two searches found the lowest saddle, and it found no other near it. So this pair's saddles are easily missed, and a far lower one may exist."]}, "run_times": ["search over shapes, conformers and spins, with the learned potential OrbMol-v2, 4 runs (2 to 9 atoms): 12 to 43 s each on 4 vCPUs (AMD EPYC).", "ωB97X-D3(BJ) relaxations and vibrations, and single points in four functionals, in PySCF, 2 runs (6 to 9 atoms): 3,208 to 4,537 s each on 16 vCPUs (AMD EPYC, Intel Xeon).", "ωB97X-D3(BJ) relaxations and vibrations, and single points in four functionals, in PySCF (5 atoms): 83 s on 8 vCPUs (Intel Xeon).", "ωB97X-D3(BJ) relaxations and vibrations, and single points in four functionals, in PySCF (2 atoms): 10 s on 4 vCPUs (AMD EPYC).", "search for a reaction's path, with the learned potential OrbMol-v2, 2 runs (11 atoms): 268 to 488 s each on 16 vCPUs (AMD EPYC).", "ωB97X-D3(BJ) relaxation of a complex, its vibrations, and single points in four functionals, in PySCF, 2 runs (11 atoms): 2,013 to 2,606 s each on 16 vCPUs (AMD EPYC, Intel Xeon).", "ωB97X-D3(BJ) saddle search and vibrations, and single points in four functionals, in PySCF (11 atoms): 5,963 s on 16 vCPUs (AMD EPYC).", "CCSD(T) in a triple-zeta basis, and MP2 in that and a quadruple-zeta one, in PySCF (6 atoms): 1,750 s on 16 vCPUs (AMD EPYC).", "CCSD(T) in a triple-zeta basis, and MP2 in that and a quadruple-zeta one, in PySCF, 2 runs (2 to 5 atoms): 4 to 143 s each on 4 vCPUs (AMD EPYC).", "CCSD(T) in a triple-zeta basis, and MP2 in that and a quadruple-zeta one, in PySCF (9 atoms): 14,455 s on 32 vCPUs (AMD EPYC)."]}